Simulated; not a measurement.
{"subject": "The ideal tensile strength of the Σ5 (310)[001] symmetric tilt boundary of Cu (fcc), with Mo in place of Cu", "series": ["Tensile strength of the Σ5 (310)[001] symmetric tilt boundary of Cu (fcc) with guests, at 4.9 atoms per nm²", "Tensile strength of grain boundaries of Cu (fcc) with Mo"], "method": "Plane-wave PAW DFT in VASP 6.6.1 (our patched build, which its runs name), at 0 K, without vibrations or spin–orbit coupling. A periodic bicrystal is stretched along its boundaries' normal, with its width held at the bulk's and no shear strain, and its atoms are relaxed at each step. The strength is the highest normal stress on that path. r²SCAN, PBEsol and RPBE each have a path of their own, on their own lattice and with their own random shaking. The cell is too small for a crack or a dislocation to start locally, so this is an ideal strength, far above a real one. The cell has 40 sites, is 3.6 Å across at its narrowest, and has two equivalent boundaries about 12 Å apart. Their starting form was proposed by a search on potentials, relaxed by DFT in our DFT code, and scaled to VASP's lattice. Strains count from that clean cell's height. Each boundary has one Mo atom for every 0.20 nm², started at the site that was lowest for it in a wider cell, though another may be lower at this coverage. Whether so much would gather there isn't tested. A large guest's path starts compressed, and that of a small one on a site may start stretched. The clean boundary is pulled in the same cell, which may be wider than its smallest repeat, and so weaker. The steps are of 3% strain, until the stress has fallen by a fifth, or for three steps after its highest. A bicrystal goes on past such a fall while it has slid more than it has opened, and for up to six steps after its highest while its stress is rising again. Two more, of 1.5% and 0.75%, then start from the highest point so far, and from any earlier peak that it fell a fifth from. Each step's start is shaken by 0.02 Å, and relaxed without symmetry, by an optimiser of ours, to 0.008 eV/Å, or until its stress is 30% under the highest. So a stress that is marked as not fully relaxed shows only where we stopped, and might have fallen to nothing. No test for saddles follows, and the highest point usually lies slightly past an instability. The datasets are Cu and Mo_sv, the cutoff is 450 eV, and the Gaussian smearing is 0.15 eV. The bicrystal's mesh is 8×5×1. Stresses are corrected for the basis's own (Pulay) stress, which was found from the bulk's energies, and is +0.9 GPa in r²SCAN. The k-points that are listed for the lattice's runs are counted before the crystal's symmetry reduced them. At each step the guests start with large parallel moments, from a rough run with a Hubbard U, which the path itself doesn't have.", "known_errors": "In our tests, other shaking and a finer k-mesh changed 15 strengths of six boundaries by a median 2%, but one by over 10% (Cu with Bi), and moved Cu's stresses before the peak by up to 9% of its strength, and Al's by about 5%. Merely rerunning an Ir boundary that rearranges changed its strength by up to 12%. Doubling the cell's narrow side lowered the strength of Mo's Σ5 (310) by 11%, and made the Σ3 (111) of Mo and W give way sooner too, but didn't change that of NiAl's Σ5 (310). A second code, our DFT code, with the unstretched cell's height and shear relaxed, gave seven r²SCAN strengths from 5% lower to 0.5% higher. ", "lab_check": "This sort passed its lab check, of the sign of a guest's effect in metals, but with no margin. By the median of two or three boundaries, r²SCAN had the right sign for 36 of 37 pairs of guest and metal that mechanical tests find embrittled, and for 4 of 6 that they find strengthened. Three of those six changes are within 2% of zero, and it wrongly has Th weaken Ir by about 30%. Two more pairs had too few values. Most of the measurements are loose, and the strengths' sizes are unchecked.", "the_clean_boundary": {"strain_percent_and_stress_GPa": {"r²SCAN": [[0.0, 1.0], [3.0, 5.9], [6.0, 10.0], [9.0, 12.5], [12.0, 15.1], [15.0, 17.3], [15.75, 17.5], [16.5, 10.7, "not fully relaxed"], [18.0, 11.9, "not fully relaxed"], [21.0, 11.5, "not fully relaxed"], [24.0, 10.8, "not fully relaxed"]], "PBEsol": [[0.0, 0.9], [3.0, 6.2], [6.0, 10.4], [9.0, 13.7], [12.0, 16.0], [15.0, 18.0], [16.5, 18.6], [17.25, 11.4, "not fully relaxed"], [18.0, 12.5, "not fully relaxed"]], "RPBE": [[0.0, 0.6], [3.0, 4.5], [6.0, 7.5], [9.0, 9.6], [12.0, 11.4], [15.0, 12.7], [15.75, 12.6], [16.5, 8.4, "not fully relaxed"], [18.0, 8.3, "not fully relaxed"]]}, "strength_GPa": {"r²SCAN": 17.5, "PBEsol": 18.6, "RPBE": 12.7}, "r²SCAN_at_the_highest_stress": {"mean_sideways_stress_GPa": 12.2, "shear_stress_on_the_plane_GPa": 0.0}, "r²SCAN_structures": {"most_stretched_bond": {"atoms": "Cu–Cu", "length_A": {"at_0_percent": 2.89, "at_the_highest_stress": 4.15}, "its_nearer_atom_from_a_boundary_A": 0.0}, "roomiest_hole": {"at_0_percent": {"radius_to_the_nearest_nucleus_A": 2.0, "that_atom's_first_distance_from_a_boundary_A": 2}, "at_the_highest_stress": {"radius_to_the_nearest_nucleus_A": 2.2, "that_atom's_first_distance_from_a_boundary_A": 1}, "at_24_percent_not_fully_relaxed": {"radius_to_the_nearest_nucleus_A": 3.0, "that_atom's_first_distance_from_a_boundary_A": 2}}, "largest_sideways_slip_between_neighbours_A": {"at_the_highest_stress": 0.2, "at_24_percent_not_fully_relaxed": 2.2}}}, "the_boundary_with_Mo": {"strain_percent_and_stress_GPa": {"r²SCAN": [[0.0, -0.7], [3.0, 4.8], [6.0, 9.4], [9.0, 13.3], [12.0, 16.3], [15.0, 18.6], [18.0, 20.2], [21.0, 21.3], [21.75, 13.9, "not fully relaxed"], [22.5, 13.4, "not fully relaxed"], [24.0, 14.7, "not fully relaxed"]], "PBEsol": [[0.0, 0.0], [3.0, 5.7], [6.0, 10.5], [9.0, 14.4], [12.0, 17.6], [15.0, 20.0], [18.0, 21.8], [21.0, 22.9], [22.5, 23.4], [23.25, 15.2, "not fully relaxed"], [24.0, 14.9, "not fully relaxed"]], "RPBE": [[0.0, 0.1], [3.0, 4.3], [6.0, 7.8], [9.0, 10.8], [12.0, 13.0], [15.0, 14.7], [18.0, 15.8], [21.0, 16.6], [21.75, 11.5, "not fully relaxed"], [22.5, 11.6, "not fully relaxed"], [24.0, 11.5, "not fully relaxed"]]}, "strength_GPa": {"r²SCAN": 21.3, "PBEsol": 23.4, "RPBE": 16.6}, "r²SCAN_at_the_highest_stress": {"mean_sideways_stress_GPa": 13.6, "shear_stress_on_the_plane_GPa": 0.0, "largest_moment_in_a_PAW_sphere_muB": 2.6}, "r²SCAN_structures": {"most_stretched_bond": {"atoms": "Cu–Cu", "length_A": {"at_0_percent": 2.35, "at_the_highest_stress": 2.93}, "its_nearer_atom_from_a_boundary_A": 1.2}, "roomiest_hole": {"at_0_percent": {"radius_to_the_nearest_nucleus_A": 2.0, "that_atom's_first_distance_from_a_boundary_A": 2}, "at_the_highest_stress": {"radius_to_the_nearest_nucleus_A": 2.2, "that_atom's_first_distance_from_a_boundary_A": 0}, "at_24_percent_not_fully_relaxed": {"radius_to_the_nearest_nucleus_A": 2.5, "that_atom's_first_distance_from_a_boundary_A": 0}}, "largest_sideways_slip_between_neighbours_A": {"at_the_highest_stress": 0.1, "at_24_percent_not_fully_relaxed": 0.8}}}, "result": {"strength_GPa": {"r²SCAN": 21.3, "PBEsol": 23.4, "RPBE": 16.6}, "change_from_the_clean_boundary_percent": {"r²SCAN": 21.7, "PBEsol": 25.8, "RPBE": 30.4}, "agreement": "The methods span 29% of the highest strength. In r²SCAN, PBEsol and RPBE it's stronger than the clean boundary."}, "structure": {"about": "The bicrystal at its highest stress, relaxed in r²SCAN, in Cartesian Å. Its boundaries began near 0.5 and 0.0 of its height.", "cell": [[3.583, 0.0, 0.0], [0.0, 5.665, 0.0], [0.0, 0.0, 28.21]], "atoms": ["Cu 0.90 1.09 0.00", "Cu 0.90 3.14 1.46", "Cu 2.69 1.40 2.04", "Cu 0.90 5.39 2.57", "Cu 2.69 3.69 3.38", "Cu 0.90 1.97 4.03", "Cu 2.69 0.28 4.69", "Cu 0.90 4.25 5.38", "Cu 2.69 2.55 6.04", "Cu 0.90 0.85 6.71", "Cu 2.69 4.82 7.40", "Cu 0.90 3.11 8.06", "Cu 2.69 1.41 8.73", "Cu 0.90 5.38 9.42", "Cu 2.69 3.69 10.08", "Cu 0.90 1.98 10.72", "Cu 2.70 0.27 11.53", "Cu 0.90 4.26 12.06", "Cu 2.70 2.51 12.65", "Cu 2.70 4.59 14.10", "Cu 2.70 2.55 15.58", "Cu 0.91 4.28 16.15", "Cu 2.70 0.29 16.66", "Cu 0.91 1.98 17.49", "Cu 2.70 3.70 18.13", "Cu 0.91 5.39 18.80", "Cu 2.70 1.42 19.49", "Cu 0.91 3.12 20.15", "Cu 2.70 4.82 20.81", "Cu 0.91 0.85 21.50", "Cu 2.70 2.56 22.17", "Cu 0.91 4.25 22.83", "Cu 2.70 0.28 23.52", "Cu 0.91 1.97 24.18", "Cu 2.70 3.69 24.82", "Cu 0.90 5.39 25.64", "Cu 2.69 1.40 26.17", "Cu 0.90 3.14 26.74", "Mo 0.90 0.95 14.17", "Mo 2.69 4.73 28.19"]}, "run_times": ["r²SCAN stresses of the perfect crystal, for its lattice, in VASP (1 atoms): 138 s on 16 vCPUs (AMD EPYC).", "PBEsol stresses of the perfect crystal, for its lattice, in VASP (1 atoms): 50 s on 16 vCPUs (AMD EPYC).", "RPBE stresses of the perfect crystal, for its lattice, in VASP (1 atoms): 86 s on 16 vCPUs (AMD EPYC).", "r²SCAN relaxation in VASP, 22 runs (40 atoms): 963 to 16,301 s each on 32 vCPUs (AMD EPYC, Intel Xeon).", "PBEsol relaxation in VASP, 20 runs (40 atoms): 345 to 6,182 s each on 32 vCPUs (AMD EPYC, Intel Xeon).", "RPBE relaxation in VASP, 20 runs (40 atoms): 759 to 11,703 s each on 32 vCPUs (AMD EPYC, Intel Xeon)."]}